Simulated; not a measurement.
{"property": "local vibrational modes of a defect", "host": "zinc-blende ZnS", "formula": "ZnS", "defect": "a vacancy of S paired with an interstitial H", "symbol": "v_S–H_i", "charge": "-1", "space_group_of_the_host": "F-43m", "series": ["Local modes of an interstitial H paired with another defect, in zinc-blende ZnS", "Local modes of v_S–H_i in zinc-blende ZnS, by charge", "Local modes of v_S–H_i(-1) across hosts"], "method": "Every value is calculated by DFT, and not measured, in the plane-wave PAW program VASP 6.6.1, and is in the meta-GGA r²SCAN unless it's under another method's name. The cell has 64 sites, on the lattice of r²SCAN in our DFT code, with a shifted 2×2×2 k-mesh, a cutoff of 500 eV and the PAW files H_GW, S_GW and Zn_GW. Its charge has a uniform background, and its forces no correction for that. Each run began with a rough one in PBEsol, from neutral atoms, whose mismatch in charge can set off a BRMIX warning there. The form and spin that it starts from were the lowest at this charge in HSE06, in a search of many sites, shapes and spins in our DFT code, on an earlier build, in which this charge is stable for some Fermi levels. That leaves out states whose carrier spreads into the host's bands. Such a search misses a lower form in about 4% of cases. r²SCAN relaxed that start, and moved the light atom (H#1) by ±0.02 Å along three axes. The other force constants began as the perfect supercell's in r²SCAN, with guessed springs for new bonds. Those that a local mode needs were then calculated, by further moves along it, until at least 95% of it lay along calculated moves. That analysis is by our own code. To compare methods, r²SCAN, the screened hybrid HSE06 and the GGAs PBEsol and RPBE were each set to relax the defect in a cell of 64 sites with one k-point, and to move it there along the highest of those modes, up to three (only the highest of a degenerate set), allowing for a small change in their shape. All keep that one lattice. Each method's own would change its values. A stretch's anharmonic levels solve Schrödinger's equation on r²SCAN's curve along that mode alone. That leaves out its coupling to bends, rotation and the neighbours' own motion, which matters most for H between two atoms or in a strong hydrogen bond. There is no dispersion term, spin–orbit coupling, temperature or zero-point expansion of the lattice.", "lab_check": "For modes of H, r²SCAN passed a check against 43 measured lines, mostly stretches, in Si, Ge, III–V and II–VI compounds and oxides. Taking the anharmonic fundamental where one is given, it was 3.3% off on average and 12% at worst, and its changes between defects in one host were 15% off, with the right sign in all 61 that were over 3%. Ten of those stretches have only a harmonic value, which was 5% too high on average. With the same anharmonic shifts, HSE06 was about 4% off (mostly too high), PBEsol 6% (mostly too low) and RPBE 3%. Over both H and heavier atoms, 45 isotope shifts were 4.6% off. Most of the measured lines were read in abstracts, reviews and tables, and no mode in a gap of the host's bands was among them.", "known_error": "No larger cell was tried in this host. In silicon, a cell of this size with this k-mesh mostly gave wavenumbers up to 3% lower than one of 216 sites, and another structure for H beside Pt or Ag. Harder PAW files at 950 eV changed 115 defects' modes by 0.5% on average and 7% at most. Moving every atom changed three defects' by at most 0.2%. A mode near a band's edge can count as local in one cell and not in another, and one can be missed if it's weakly localised, above all in a gap, or if it lies mostly on a displaced neighbour. Under 1,000 cm⁻¹ HSE06's values, which come from its forces, are now and then rough. ", "definitions": "A local mode here lies outside the perfect crystal's phonon bands (over 1% above their top, or in a gap and 2.5% clear of them), and has at least 30% of its kinetic energy on the light atoms and their neighbours. The defect's other atoms may have modes of their own, which are given apart, and only where they were calculated and lie over 2% above the bands. The point group is that of the atoms within about 3 Å of the defect, to 0.05 Å. Modes that it makes degenerate are given as one, at their mean, since the cell's shape and its k-points can split them, and can lower the point group too. Wavenumbers are harmonic unless they're called anharmonic, and are for each element's commonest isotope. Whether a mode shows in infrared absorption or Raman scattering isn't calculated. A light atom's force constants and own wavenumbers are with every other atom held, along its three principal axes, and aren't lines of a spectrum. Its quartiles are those of the wavenumbers among which its kinetic energy along that axis is shared once all atoms move. Inside the host's bands these are rough, since they rest mostly on the perfect crystal's force constants, and are no sharp lines. A small v is a vacancy.", "notes": ["A light atom's bond is 0.7% off that of the search, whose cell had 216 sites, so this cell may be too small for it."], "structure_in_r²SCAN": {"shape": "One H lies between the sites, with 2 Zn at 1.70 Å. A 4-fold site of S is empty, 1.29 Å from the H. Of the host's other atoms, these have drawn together: Zn–Zn from 3.81 to 2.45 Å.", "point_group": "C2v", "atoms_Å": {"H#1": "0.000 0.000 0.000", "Zn#2": "-1.194 -1.194 -0.211", "Zn#3": "1.194 1.194 -0.211", "Zn#4": "0.865 -0.865 2.718", "Zn#5": "-0.866 0.866 2.717"}, "largest_force_left_eV/Å": 0.009}, "electrons_in_r²SCAN": {"net_spin_μB": 0, "least_gap_within_one_spin_at_the_k_point_eV": 2.13, "energies_of_other_net_spins_above_it_unrelaxed_with_64_sites_and_one_k_point_eV": {"2 μB": 2.1}}, "top_of_the_host's_phonon_bands_in_r²SCAN": "352 cm⁻¹, from the force constants of a perfect cell of 216 sites. Those lack the long-range field of the longest longitudinal optical waves, which may lie higher, or in a gap. Without that field a gap among the optical bands can also close, and a mode in it then isn't listed.", "local_modes": [{"r²SCAN_wavenumber_cm⁻¹": 1513, "degeneracy": 1, "lies": "331% above the host's phonon bands", "motion": "H#1 moves to and fro between Zn#3 and Zn#2, lengthening one distance as it shortens the other: an asymmetric stretch.", "shares_of_its_kinetic_energy": {"H#1": 0.99}, "moves_for_a_longest_of_1": {"H#1": "-0.71 -0.71 0.00"}, "changes_of_bonds_with_those_moves": {"H#1–Zn#3": 1.0, "H#1–Zn#2": -1.0}, "direction_of_H#1's_move": "0° from a ⟨110⟩ direction", "isotopes_in_r²SCAN": [{"change": "D in place of H at H#1", "wavenumber_cm⁻¹": 1074, "shift_cm⁻¹": -439.0, "ratio_of_H's_to_D's": 1.409}], "anharmonic_in_r²SCAN": {"fundamental_cm⁻¹": "not given, as the stretch pulls on the neighbours too hard for one coordinate to describe it, which makes its harmonic value rough too", "change_in_Zn#3–H#1_in_Å_and_energy_in_eV": ["-0.377 0.851", "-0.188 0.168", "0.000 0.000", "0.188 0.168", "0.377 0.849"]}, "by_method_with_64_sites_and_one_k_point_cm⁻¹": {"r²SCAN": 1544, "HSE06": 1561, "PBEsol": 1478, "RPBE": 1699}, "methods'_range_as_%_of_their_mean": 14.1}, {"r²SCAN_wavenumber_cm⁻¹": 667, "degeneracy": 1, "lies": "90% above the host's phonon bands", "motion": "H#1 moves across its bonds to Zn#3 and Zn#2: a bend, or wag.", "shares_of_its_kinetic_energy": {"H#1": 0.98}, "moves_for_a_longest_of_1": {"H#1": "-0.01 0.01 1.00"}, "changes_of_bonds_with_those_moves": {"H#1–Zn#3": 0.13, "H#1–Zn#2": 0.13}, "direction_of_H#1's_move": "1° from a ⟨100⟩ direction", "isotopes_in_r²SCAN": [{"change": "D in place of H at H#1", "wavenumber_cm⁻¹": 478, "shift_cm⁻¹": -188.6, "ratio_of_H's_to_D's": 1.395}], "by_method_with_64_sites_and_one_k_point_cm⁻¹": {"r²SCAN": 659, "HSE06": 642, "PBEsol": 620, "RPBE": 543}, "methods'_range_as_%_of_their_mean": 18.9}, {"r²SCAN_wavenumber_cm⁻¹": 602, "degeneracy": 1, "lies": "71% above the host's phonon bands", "motion": "H#1 moves across its bonds to Zn#3 and Zn#2: a bend, or wag.", "shares_of_its_kinetic_energy": {"H#1": 0.95}, "moves_for_a_longest_of_1": {"H#1": "0.71 -0.71 0.01"}, "direction_of_H#1's_move": "1° from a ⟨110⟩ direction", "isotopes_in_r²SCAN": [{"change": "D in place of H at H#1", "wavenumber_cm⁻¹": 440, "shift_cm⁻¹": -162.4, "ratio_of_H's_to_D's": 1.369}], "by_method_with_64_sites_and_one_k_point_cm⁻¹": {"r²SCAN": 594, "HSE06": 572, "PBEsol": 550, "RPBE": 506}, "methods'_range_as_%_of_their_mean": 15.8}], "light_atoms_in_r²SCAN": [{"atom": "H#1", "neighbours_Å": {"Zn#3": 1.701, "Zn#2": 1.701}, "angle_between_them_°": 166, "principal_axes": [{"axis": "-0.71 -0.71 0.00", "force_constant_eV/Å²": 8.43, "own_wavenumber_cm⁻¹": 1508, "quartiles_cm⁻¹": [1510, 1510, 1510]}, {"axis": "-0.01 0.01 1.00", "force_constant_eV/Å²": 1.62, "own_wavenumber_cm⁻¹": 660, "quartiles_cm⁻¹": [670, 670, 670]}, {"axis": "-0.71 0.71 -0.01", "force_constant_eV/Å²": 1.3, "own_wavenumber_cm⁻¹": 591, "quartiles_cm⁻¹": [600, 600, 600]}], "harmonic_zero_point_energy_saved_by_D_meV": 50}], "bonds_by_method_with_64_sites_and_one_k_point_Å": {"mean from H#1 to Zn#3 and Zn#2": {"r²SCAN": 1.698, "HSE06": 1.706, "PBEsol": 1.714, "RPBE": 1.685}}, "host_crystal": {"primitive_cell_Å": ["2.6951 -2.6951 0.0000", "-2.6951 0.0000 -2.6951", "2.6951 2.6951 0.0000"], "supercell_matrices": {"64 sites": [[-2, 0, 2], [-2, 0, -2], [-2, -4, -2]]}}, "run_times": ["r²SCAN relaxation, force constants and local modes, in VASP, in the small cell, on a 2×2×2 k-mesh (64 atoms): 3,211 s on 32 vCPUs (AMD EPYC).", "r²SCAN relaxation and displacements, in VASP, in the small cell (64 atoms): 1,720 s on 16 vCPUs (AMD EPYC).", "HSE06 relaxation and displacements, in VASP, in the small cell (64 atoms): 1,660 s on 32 vCPUs (Intel Xeon).", "PBEsol relaxation and displacements, in VASP, in the small cell (64 atoms): 764 s on 16 vCPUs (AMD EPYC).", "RPBE relaxation and displacements, in VASP, in the small cell (64 atoms): 894 s on 16 vCPUs (Intel Xeon).", "r²SCAN single point at another spin, in VASP, in the small cell (64 atoms): 360 s on 16 vCPUs (AMD EPYC)."]}